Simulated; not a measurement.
{"material": "Ima2 Ca₂Ga₂O₅(010) on Pbcm TlF(100)", "family": "junctions of semiconductors and insulators", "design": {"substrate": "TlF", "film": "Ca2Ga2O5", "fit": 1}, "method": "One abrupt interface between two stoichiometric slabs in vacuum, at 0 K, with the film strained to the substrate. Indices are on the axes of each space group's standard setting. Each crystal was relaxed beforehand in r²SCAN+rVV10 in VASP. The learned potential PET-MAD ranked its faces and endings, and with D3 chose the arrangement, and but for magnetic metals and some other magnets set the film's thinning and inner displacements and each slab's far face, which DFT holds as they are. r²SCAN+rVV10 in our DFT code (PAW, 480 eV, dipole correction) relaxed up to 6 Å on each side of the interface, and the same atoms of each slab alone, for up to three pairs of endings. The values are those of the pair with the highest work of separation less the cost of its two cuts, which is the potential's less what the bare slabs gain in DFT. Band edges are those of the unstrained bulk crystals in HSE06, plus any spin–orbit shift from r²SCAN in VASP, lined up by the atoms' potentials in each slab's middle, and followed to the interface along any field there.", "check_against_measurements": {"summary": "The valence offsets were compared with published measurements on 103 pairs, whatever face was measured, and the conduction offsets on 40, many of them derived from measured gaps. They were 0.91 and 0.93 eV off (root mean square). Half of the valence offsets were within 0.38 eV, but 19 missed by over 1 eV, and the worst by 3.9 eV. Sorted afterwards, those with a face that is said to be made neutral by a partly filled plane, or with a warning of a field, did no better than predicting no change, and those with a gap of over 6 eV were about 1.2 eV off. The work and the dipole are unchecked. About a fifth of the library was added after this comparison: most of its magnets, ordered alloys and semimetals, every crystal of over 24 atoms, and those with Pr, Nd or a noble gas.", "properties": {"valence offset": {"bar": "missed, with a mean error in a change of 0.92 eV, against a bar of 0.35 and 1.76 for predicting no change", "least_change_taken_as_resolved": "0.95 eV"}, "conduction offset": {"bar": "missed, with a mean error in a change of 0.70 eV, against a bar of 0.35 and 1.42 for predicting no change", "least_change_taken_as_resolved": "0.95 eV"}}}, "known_limit": "Our DFT code often warns that a k-mesh, which is shifted off Γ, lacks the crystal's symmetry. For 107 bulk crystals with that warning, the HSE06 gaps were within 0.1 eV of VASP's. Its effect on the slabs is untested.", "warnings": ["Nothing tests how far the two crystals would react in time, or whether this interface could be grown. Other faces, endings or oxygen contents can give very different values."], "caution": "Some of these results are doubtful; see the notes after them.", "substrate": {"formula": "TlF", "space_group": "Pbcm", "lattice_lengths_A": [6.046, 5.356, 5.044], "face": "(100)", "cells_in_the_ending": 1, "outer_planes_before_relaxing": "Tl₂, F₂ at 0.8 Å, F₂ at 2.4 Å", "on_the_relaxed_bare_face": "each element's outermost atom lies at a depth of 0.0 Å for Tl and 0.8 Å for F", "hse06_gap_eV": 3.49, "r2scan_rvv10_gap_without_spin_orbit_coupling_eV": 3.12, "spin_orbit_coupling_included": true, "bare_ionisation_energy_eV": 6.1, "bare_electron_affinity_eV": 2.6}, "film": {"formula": "Ca2Ga2O5", "space_group": "Ima2", "lattice_lengths_A": [14.574, 5.57, 5.346], "face": "(010)", "cells_in_the_ending": 1, "outer_planes_before_relaxing": "O₂, GaO₃ at 0.9 Å, Ca₄Ga₂ at 1.4 Å, GaO₃ at 1.8 Å (the cut goes through a plane of O₄, and leaves it partly filled, with O₂)", "on_the_relaxed_bare_face": "each element's outermost atom lies at a depth of 0.0 Å for O, 0.9 Å for Ga and 0.9 Å for Ca", "note": "The lattice lengths are the unstrained crystal's, and the bare levels the strained film's.", "hse06_gap_eV": 4.0, "r2scan_rvv10_gap_without_spin_orbit_coupling_eV": 2.94, "spin_orbit_coupling_included": true, "bare_ionisation_energy_eV": 7.13, "bare_electron_affinity_eV": 3.12}, "fit": "1 cell of Ca₂Ga₂O₅(010) on 3 of TlF(100), with [001] along [010], in 81.0 Å² and 198 atoms; the film is strained by +3.8% and +0.2% in the plane and −1.8% along its normal", "values": {"valence_offset_eV": -0.78, "conduction_offset_eV": -0.27, "work_of_separation_J_per_m2": 0.42, "shortest_distance_across_A": 2.81, "interface_dipole_eV": 0.25, "alignment": "staggered (type II), with the lower conduction edge in Ca₂Ga₂O₅ and the higher valence edge in TlF"}, "standard_errors": {"work_of_separation_J_per_m2": 0.01, "valence_offset_eV": 0.06, "conduction_offset_eV": 0.06, "interface_dipole_eV": 0.09, "shortest_distance_across_A": 0.1}, "definitions": {"valence_offset_eV": "The film's valence edge less the substrate's.", "conduction_offset_eV": "The film's conduction edge less the substrate's.", "work_of_separation_J_per_m2": "The energy to part the interface into two relaxed slabs, with the film still strained.", "shortest_distance_across_A": "The shortest distance between an atom of the substrate and one of the film.", "interface_dipole_eV": "How far joining raises the film's levels against the substrate's, from where a common vacuum level puts them.", "standard_errors": "Rough allowances for tied endings, a field in a slab, charge in r²SCAN's bands or a semimetal's gap on the k-mesh. They aren't statistical, and leave out the method's own error."}, "search": ["the learned potential PET-MAD, with D3's dispersion, relaxed 30 placings of 3 pairs of endings, and has a work of separation of 0.45 J/m² for this one", "TlF ends, before relaxing and in one cell of its face, in Tl₂, F₂ at 0.8 Å, F₂ at 2.4 Å", "Ca₂Ga₂O₅ ends, before relaxing and in one cell of its face, in O₂, GaO₃ at 0.9 Å, Ca₄Ga₂ at 1.4 Å, GaO₃ at 1.8 Å (the cut goes through a plane of O₄, and leaves it partly filled, with O₂)"], "other_endings": ["in the same DFT with Ca₂Ga₂O₅ ending in O₂, GaO₃ at 1.0 Å, Ca₄Ga₂ at 1.4 Å, GaO₃ at 1.9 Å (the cut goes through a plane of O₄, and leaves it partly filled, with O₂), which ranks 0.01 J/m² behind: valence offset −0.65 eV, conduction offset −0.14 eV, dipole +0.43 eV and work of separation 0.40 J/m², with a bare ionisation energy of 7.17 eV for Ca₂Ga₂O₅ and O–Tl nearest across (its joined cell's furthest atom, of O, moved 0.38 Å)", "in the same DFT with Ca₂Ga₂O₅ ending in O₂, GaO₃ at 1.0 Å, Ca₄Ga₂ at 1.4 Å, GaO₃ at 1.9 Å (the cut goes through a plane of O₄, and leaves it partly filled, with O₂), which ranks 0.06 J/m² behind: valence offset −0.94 eV, conduction offset −0.43 eV, dipole +0.23 eV and work of separation 0.37 J/m², with a bare ionisation energy of 7.27 eV for Ca₂Ga₂O₅ and O–Tl nearest across (its joined cell's furthest atom, of O, moved 0.49 Å)", "another pair of endings ties with the first, in this ranking or in the potential's alone, so its values could have come first"], "bonding": "shortest distance across 2.81 Å (O–Tl, the film's atom first); contacts within 1.17 times their covalent radii and 0.7 Å of both atoms' shortest: Ga–Tl 1.2 per nm² at 2.92 Å, Ca–Tl 4.9 per nm² at 3.38–3.66 Å", "structure": {"cell_A": [[0.0, 5.356, 0.0], [-15.131, 0.0, 0.0], [0.0, 0.0, 50.4]], "symbols": "Tl Tl F F F F Tl Tl Tl Tl F F F F Tl Tl Tl Tl F F F F Tl Tl Tl Tl F F F F Tl Tl Tl Tl F F F F Tl Tl Tl Tl F F F F Tl Tl Tl Tl F F F F Tl Tl Tl Tl F F F F Tl Tl Tl Tl F F F F Tl Tl O O O O O Ga Ca Ca Ga Ga Ca Ca Ga O O O O O O O O O O Ga Ca Ca Ga Ga Ca Ca Ga O O O O O O O O O O Ga Ca Ca Ga Ga Ca Ca Ga O O O O O O O O O O Ga Ca Ca Ga Ga Ca Ca Ga O O O O O O O O O O Ga Ca Ca Ga Ga Ca Ca Ga O O O O O O O O O O Ga Ca Ca Ga Ga Ca Ca Ga O O O O O O O O O O Ga Ca Ca Ga Ga Ca Ca Ga O O O O O", "substrate_atoms": 72, "positions_from_the_learned_potential_A": [[-8.82, 2.63, 7.15], [-6.3, 0.07, 7.15], [-8.82, 5.04, 7.91], [-6.3, 3.02, 7.91], [-6.31, 0.34, 9.57], [-8.83, 2.35, 9.57], [-6.31, 2.74, 10.33], [-8.83, 5.29, 10.33], [-8.83, 2.61, 13.25], [-6.3, 0.07, 13.25], [-8.83, 5.02, 14.0], [-6.3, 3.01, 14.0], [-6.3, 0.34, 15.67], [-8.83, 2.34, 15.67], [-6.3, 2.75, 16.42], [-8.83, 5.29, 16.42], [-8.85, 2.63, 19.3], [-6.32, 0.11, 19.37], [-8.81, 5.06, 19.99], [-6.38, 3.04, 19.99], [-6.28, 0.42, 21.8], [-8.93, 2.32, 21.69], [-6.45, 2.81, 22.53], [-8.9, 5.3, 22.45], [-3.78, 2.63, 7.15], [-1.26, 0.07, 7.15], [-3.78, 5.04, 7.91], [-1.26, 3.02, 7.91], [-1.26, 0.34, 9.57], [-3.79, 2.35, 9.57], [-1.26, 2.74, 10.33], [-3.78, 5.29, 10.33], [-3.78, 2.61, 13.25], [-1.26, 0.07, 13.25], [-3.78, 5.02, 14.0], [-1.26, 3.01, 14.0], [-1.26, 0.34, 15.67], [-3.78, 2.34, 15.67], [-1.26, 2.75, 16.42], [-3.78, 5.29, 16.42], [-3.8, 2.63, 19.45], [-1.29, 0.11, 19.36], [-3.8, 5.04, 20.24], [-1.22, 3.05, 19.99], [-1.33, 0.43, 21.78], [-3.81, 2.4, 21.86], [-1.17, 2.81, 22.55], [-3.8, 0.03, 22.55], [-13.87, 2.63, 7.15], [-11.35, 0.07, 7.15], [-13.87, 5.04, 7.91], [-11.35, 3.02, 7.91], [-11.35, 0.34, 9.57], [-13.87, 2.35, 9.57], [-11.35, 2.74, 10.33], [-13.87, 5.29, 10.33], [-13.87, 2.61, 13.25], [-11.35, 0.07, 13.25], [-13.87, 5.02, 14.0], [-11.35, 3.01, 14.0], [-11.35, 0.34, 15.67], [-13.87, 2.34, 15.67], [-11.35, 2.75, 16.42], [-13.87, 5.29, 16.42], [-13.89, 2.64, 19.3], [-11.37, 0.11, 19.3], [-13.92, 5.07, 19.99], [-11.37, 3.13, 20.15], [-11.37, 0.45, 21.66], [-13.81, 2.32, 21.7], [-11.38, 2.75, 22.48], [-13.86, 5.3, 22.46], [-7.6, 1.13, 43.25], [-0.09, 1.13, 43.25], [-3.85, 0.6, 42.75], [-13.05, 3.03, 42.51], [-9.77, 3.03, 42.51], [-3.85, 2.33, 42.34], [-13.56, 5.33, 42.27], [-9.27, 5.34, 42.27], [-14.93, 2.53, 42.15], [-7.9, 2.53, 42.15], [-1.8, 5.32, 42.17], [-5.9, 5.32, 42.18], [-11.41, 2.53, 41.84], [-2.25, 3.02, 41.9], [-5.45, 3.02, 41.91], [-11.42, 0.64, 41.56], [-7.95, 1.44, 40.63], [-14.87, 1.44, 40.63], [-15.08, 4.09, 41.01], [-7.75, 4.09, 41.01], [-11.41, 3.25, 40.1], [-5.5, 0.22, 39.83], [-2.19, 0.22, 39.83], [-11.41, 5.14, 39.83], [-6.02, 2.69, 39.66], [-1.68, 2.69, 39.66], [-7.59, 0.04, 39.46], [-0.11, 0.04, 39.46], [-9.29, 2.72, 39.29], [-13.53, 2.72, 39.29], [-3.85, 5.16, 39.12], [-9.77, 0.08, 39.1], [-13.05, 0.08, 39.09], [-3.85, 3.28, 38.82], [-0.26, 4.05, 38.11], [-7.44, 4.06, 38.11], [-7.45, 1.38, 38.08], [-0.26, 1.37, 38.08], [-3.85, 0.59, 37.38], [-13.05, 2.86, 37.08], [-9.76, 2.88, 37.08], [-3.84, 2.47, 37.09], [-13.56, 5.33, 36.85], [-9.26, 5.35, 36.85], [-0.06, 2.72, 36.73], [-7.63, 2.72, 36.73], [-1.69, 5.35, 36.6], [-6.0, 5.33, 36.61], [-11.41, 2.47, 36.36], [-2.2, 2.87, 36.37], [-5.49, 2.86, 36.37], [-11.41, 0.59, 36.08], [-7.82, 1.37, 35.38], [-15.01, 1.38, 35.37], [-15.01, 4.06, 35.34], [-7.82, 4.05, 35.34], [-11.41, 3.26, 34.64], [-5.49, 0.18, 34.35], [-2.2, 0.2, 34.34], [-11.41, 5.15, 34.36], [-6.0, 2.66, 34.11], [-1.69, 2.67, 34.11], [-7.63, 0.04, 33.99], [-0.06, 0.04, 33.99], [-9.26, 2.67, 33.87], [-13.56, 2.66, 33.87], [-3.84, 5.15, 33.63], [-9.76, 0.2, 33.64], [-13.05, 0.18, 33.63], [-3.85, 3.26, 33.34], [-0.26, 4.05, 32.64], [-7.44, 4.06, 32.64], [-7.45, 1.38, 32.61], [-0.26, 1.37, 32.6], [-3.85, 0.59, 31.91], [-13.05, 2.86, 31.61], [-9.76, 2.88, 31.61], [-3.84, 2.47, 31.62], [-13.56, 5.33, 31.38], [-9.26, 5.35, 31.38], [-0.06, 2.72, 31.26], [-7.63, 2.72, 31.25], [-1.69, 5.35, 31.13], [-6.0, 5.33, 31.13], [-11.41, 2.47, 30.89], [-2.2, 2.87, 30.9], [-5.49, 2.86, 30.9], [-11.41, 0.59, 30.6], [-7.82, 1.31, 29.99], [-15.0, 1.31, 29.99], [-15.01, 3.99, 29.76], [-7.8, 3.98, 29.74], [-11.41, 3.28, 29.16], [-5.49, 0.13, 28.86], [-2.2, 0.14, 28.86], [-11.41, 5.16, 28.88], [-5.95, 2.7, 28.71], [-1.73, 2.72, 28.7], [-7.66, 0.06, 28.51], [-0.04, 0.06, 28.51], [-9.28, 2.68, 28.34], [-13.55, 2.67, 28.36], [-3.84, 5.16, 28.15], [-9.76, 0.23, 28.16], [-13.05, 0.23, 28.16], [-3.84, 3.27, 27.9], [-0.21, 4.2, 26.9], [-7.5, 4.2, 26.86], [-7.38, 1.51, 27.37], [-0.3, 1.51, 27.37], [-3.84, 0.65, 26.42], [-13.07, 3.01, 26.06], [-9.86, 3.05, 26.09], [-3.83, 2.54, 26.16], [-13.46, 5.35, 25.86], [-9.39, 0.0, 25.84], [-0.24, 2.59, 25.86], [-7.38, 2.6, 25.86], [-1.73, 0.01, 25.61], [-5.95, 0.02, 25.61], [-11.45, 2.4, 25.54], [-2.19, 3.0, 25.49], [-5.47, 3.01, 25.5], [-11.43, 0.64, 25.19], [-7.66, 1.24, 24.69], [-0.03, 1.21, 24.69]], "relaxed_positions_A": [[-8.82, 2.63, 7.15], [-6.3, 0.07, 7.15], [-8.82, 5.04, 7.91], [-6.3, 3.02, 7.91], [-6.31, 0.34, 9.57], [-8.83, 2.35, 9.57], [-6.31, 2.74, 10.33], [-8.83, 5.29, 10.33], [-8.83, 2.61, 13.25], [-6.3, 0.07, 13.25], [-8.83, 5.02, 14.0], [-6.3, 3.01, 14.0], [-6.3, 0.34, 15.67], [-8.83, 2.34, 15.67], [-6.3, 2.75, 16.42], [-8.83, 5.29, 16.42], [-8.87, 2.65, 19.31], [-6.32, 0.11, 19.36], [-8.8, 5.07, 20.04], [-6.4, 3.03, 19.99], [-6.28, 0.44, 21.79], [-8.96, 2.29, 21.71], [-6.45, 2.82, 22.5], [-8.89, 5.31, 22.47], [-3.78, 2.63, 7.15], [-1.26, 0.07, 7.15], [-3.78, 5.04, 7.91], [-1.26, 3.02, 7.91], [-1.26, 0.34, 9.57], [-3.79, 2.35, 9.57], [-1.26, 2.74, 10.33], [-3.78, 5.29, 10.33], [-3.78, 2.61, 13.25], [-1.26, 0.07, 13.25], [-3.78, 5.02, 14.0], [-1.26, 3.01, 14.0], [-1.26, 0.34, 15.67], [-3.78, 2.34, 15.67], [-1.26, 2.75, 16.42], [-3.78, 5.29, 16.42], [-3.79, 2.64, 19.43], [-1.28, 0.1, 19.35], [-3.81, 5.03, 20.26], [-1.22, 3.04, 20.0], [-1.35, 0.44, 21.77], [-3.81, 2.38, 21.83], [-1.17, 2.8, 22.54], [-3.79, 0.05, 22.55], [-13.87, 2.63, 7.15], [-11.35, 0.07, 7.15], [-13.87, 5.04, 7.91], [-11.35, 3.02, 7.91], [-11.35, 0.34, 9.57], [-13.87, 2.35, 9.57], [-11.35, 2.74, 10.33], [-13.87, 5.29, 10.33], [-13.87, 2.61, 13.25], [-11.35, 0.07, 13.25], [-13.87, 5.02, 14.0], [-11.35, 3.01, 14.0], [-11.35, 0.34, 15.67], [-13.87, 2.34, 15.67], [-11.35, 2.75, 16.42], [-13.87, 5.29, 16.42], [-13.88, 2.65, 19.31], [-11.38, 0.12, 19.33], [-13.94, 5.07, 20.01], [-11.37, 3.15, 20.25], [-11.37, 0.49, 21.7], [-13.79, 2.28, 21.71], [-11.39, 2.76, 22.53], [-13.87, 5.3, 22.48], [-7.58, 1.12, 43.21], [-0.08, 1.12, 43.21], [-3.83, 0.59, 42.71], [-13.03, 3.02, 42.46], [-9.75, 3.02, 42.46], [-3.83, 2.32, 42.29], [-13.54, 5.32, 42.22], [-9.25, 5.32, 42.22], [-14.91, 2.51, 42.11], [-7.88, 2.52, 42.11], [-1.78, 5.31, 42.13], [-5.88, 5.31, 42.14], [-11.39, 2.52, 41.8], [-2.23, 3.0, 41.86], [-5.43, 3.0, 41.86], [-11.4, 0.63, 41.52], [-7.93, 1.43, 40.59], [-14.85, 1.43, 40.59], [-15.06, 4.08, 40.97], [-7.73, 4.08, 40.97], [-11.39, 3.24, 40.06], [-5.48, 0.21, 39.78], [-2.17, 0.2, 39.78], [-11.39, 5.13, 39.79], [-6.0, 2.68, 39.61], [-1.66, 2.68, 39.61], [-7.57, 0.03, 39.42], [-0.09, 0.03, 39.42], [-9.28, 2.71, 39.24], [-13.51, 2.7, 39.24], [-3.83, 5.15, 39.07], [-9.75, 0.07, 39.06], [-13.03, 0.07, 39.05], [-3.83, 3.26, 38.78], [-0.24, 4.04, 38.07], [-7.42, 4.04, 38.07], [-7.43, 1.37, 38.04], [-0.24, 1.36, 38.03], [-3.83, 0.57, 37.34], [-13.03, 2.85, 37.04], [-9.75, 2.86, 37.04], [-3.82, 2.46, 37.05], [-13.54, 5.32, 36.81], [-9.24, 5.34, 36.81], [-0.05, 2.71, 36.68], [-7.61, 2.71, 36.68], [-1.67, 5.34, 36.56], [-5.98, 5.32, 36.56], [-11.39, 2.46, 36.32], [-2.18, 2.86, 36.33], [-5.47, 2.84, 36.33], [-11.39, 0.57, 36.03], [-7.8, 1.36, 35.33], [-14.99, 1.37, 35.33], [-14.99, 4.04, 35.3], [-7.8, 4.04, 35.3], [-11.39, 3.25, 34.6], [-5.47, 0.17, 34.31], [-2.18, 0.19, 34.3], [-11.39, 5.13, 34.31], [-5.98, 2.64, 34.07], [-1.67, 2.66, 34.07], [-7.61, 0.03, 33.95], [-0.04, 0.03, 33.95], [-9.24, 2.66, 33.83], [-13.54, 2.64, 33.83], [-3.82, 5.13, 33.58], [-9.74, 0.18, 33.6], [-13.03, 0.17, 33.59], [-3.83, 3.25, 33.3], [-0.24, 4.04, 32.6], [-7.42, 4.04, 32.59], [-7.43, 1.37, 32.57], [-0.24, 1.36, 32.56], [-3.83, 0.57, 31.86], [-13.03, 2.85, 31.57], [-9.75, 2.86, 31.56], [-3.82, 2.46, 31.58], [-13.54, 5.32, 31.33], [-9.24, 5.34, 31.33], [-0.05, 2.71, 31.21], [-7.61, 2.71, 31.21], [-1.67, 5.34, 31.09], [-5.98, 5.32, 31.09], [-11.39, 2.46, 30.85], [-2.18, 2.86, 30.86], [-5.47, 2.84, 30.85], [-11.39, 0.57, 30.56], [-7.78, 1.28, 29.97], [-14.98, 1.29, 29.96], [-15.0, 3.97, 29.73], [-7.78, 3.96, 29.69], [-11.4, 3.27, 29.14], [-5.48, 0.11, 28.82], [-2.19, 0.14, 28.83], [-11.38, 5.15, 28.84], [-5.92, 2.7, 28.67], [-1.71, 2.71, 28.65], [-7.64, 0.05, 28.47], [-0.04, 0.04, 28.48], [-9.28, 2.68, 28.27], [-13.54, 2.65, 28.35], [-3.83, 5.14, 28.1], [-9.73, 0.22, 28.14], [-13.03, 0.21, 28.14], [-3.82, 3.26, 27.86], [-0.21, 4.19, 26.89], [-7.51, 4.21, 26.78], [-7.37, 1.53, 27.35], [-0.26, 1.51, 27.35], [-3.84, 0.63, 26.38], [-13.16, 2.98, 25.99], [-9.98, 3.08, 26.09], [-3.79, 2.52, 26.13], [-13.46, 5.35, 25.85], [-9.41, 0.0, 25.81], [-0.15, 2.58, 25.83], [-7.31, 2.59, 25.83], [-1.72, 0.0, 25.57], [-5.93, 0.0, 25.51], [-11.5, 2.41, 25.43], [-2.14, 2.96, 25.48], [-5.43, 2.99, 25.47], [-11.45, 0.63, 25.18], [-7.67, 1.25, 24.67], [-0.01, 1.18, 24.66]], "largest_force_eV_per_A": 0.064}, "notes_on_the_results": {"warnings": ["Ca₂Ga₂O₅'s bare levels, and so the dipole, are those of its partly filled plane, and may be far from a real surface's. So may the line-up, where the crystals hardly bond."]}, "run_times": ["structure search with the learned potential PET-MAD and D3 (198 atoms): 647 s on 16 vCPUs (Intel Xeon).", "r²SCAN+rVV10 potentials and edges of a bulk crystal in our DFT code, 2 runs (8 to 18 atoms): 4 to 12 s each on 16 vCPUs (AMD EPYC).", "HSE06 band edges of a bulk crystal in our DFT code (8 atoms): 8 s on 16 vCPUs (AMD EPYC).", "HSE06 band edges of a bulk crystal in our DFT code (18 atoms): 12 s on 60 vCPUs (AMD EPYC).", "r²SCAN+rVV10 relaxation of a slab in our DFT code, 7 runs (72 to 198 atoms): 31 to 2,437 s each on 16 vCPUs (AMD EPYC, Intel Xeon).", "r²SCAN+rVV10 single point of a slab in our DFT code, 7 runs (72 to 198 atoms): 66 to 455 s each on 16 vCPUs (AMD EPYC, Intel Xeon)."]}